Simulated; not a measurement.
{"series": "Reactions with Al(CH3)3 in the gas: exchange of ligands, by its Al–CH3, at a precursor's C2H5", "what_changes": "the precursor, which may be a fragment of one or the product of its earlier exchanges, and may never have been made", "about": "These values are gathered from the members' own records, and the series may have further members that aren't given here. A pair of members is compared in the methods that have both. The methods disagree on it if two put it in opposite orders, each by more than any stated margin, and it's otherwise too close to tell if one is within that margin. Signs are counted likewise. A percentage is null where the mean size is within the margin. Agreement between methods doesn't show that they're right.", "quantities": [{"quantity": "the reaction's enthalpy at 298 K, in kJ/mol", "methods_and_checks": ["Single points in def2-TZVPD in PySCF, on ωB97X-D3(BJ) structures (or in a few cases ωB97X-V's) that the learned potential OrbMol-v2 proposed, with harmonic thermal terms. Each is one reaction of free molecules in the gas, which was listed by rule, and the pair may react faster in another way. Against measurements on small molecules, ωB97M-V missed three of our five marks. Its reaction enthalpies are off by 7 kJ/mol on average (8%) in 27 cases with no transition metal, which passed, and by 20 (24%) in 14 with one, which missed. Its 16 rates of abstraction are off threefold on average, which passed. Its 12 other rates are off twentyfold, and their changes between like cases by 106%, which missed. The worst are its only two of transition metals: Ti(NMe2)4 with NH3 is ten million times too slow, for no known reason, and Fe(CO)4 with H2, which changes spin, 20,000 times too fast. Its 20 activation energies are off by 7 kJ/mol (42%), which missed. In that order CCSD(T), which lacks that Ti case, is off by 6%, 16%, elevenfold, eightfold and 21%. Four more cases have no calculated rate. Nearly all the rates are of silanes and germanes, and none is of Mo, W, Ru, Rh or Ir, nor of an exchange between centres, a silylation, an addition to an oxo or a transfer of O."], "members": [{"member": "Al(C2H5)2(CH3) + Al(CH3)3 → Al(C2H5)(CH3)2 + Al(C2H5)(CH3)2", "ωB97M-V": -0.4, "PW6B95-D3(BJ)": -0.3, "PBE0-D3(BJ)": -0.3, "r²SCAN-D4": -0.4}, {"member": "Al(C2H5)3 + Al(CH3)3 → Al(C2H5)2(CH3) + Al(C2H5)(CH3)2", "ωB97M-V": -0.4, "PW6B95-D3(BJ)": -0.3, "PBE0-D3(BJ)": -0.3, "r²SCAN-D4": -0.4}, {"member": "Ga(C2H5)(CH3)2 + Al(CH3)3 → Ga(CH3)3 + Al(C2H5)(CH3)2", "ωB97M-V": 3.2, "PW6B95-D3(BJ)": 3.0, "PBE0-D3(BJ)": 3.0, "r²SCAN-D4": 3.8}, {"member": "Ga(C2H5)2(CH3) + Al(CH3)3 → Ga(C2H5)(CH3)2 + Al(C2H5)(CH3)2", "ωB97M-V": 2.7, "PW6B95-D3(BJ)": 2.6, "PBE0-D3(BJ)": 2.6, "r²SCAN-D4": 3.4}, {"member": "Ga(C2H5)3 + Al(CH3)3 → Ga(C2H5)2(CH3) + Al(C2H5)(CH3)2", "ωB97M-V": 2.7, "PW6B95-D3(BJ)": 2.4, "PBE0-D3(BJ)": 2.6, "r²SCAN-D4": 3.3}, {"member": "Ru(C2H5)Cp(CO)2 + Al(CH3)3 → Ru(CH3)Cp(CO)2 + Al(C2H5)(CH3)2 (Cp is cyclopentadienyl, C5H5)", "note": "Its own record has doubts.", "ωB97M-V": 13.1, "PW6B95-D3(BJ)": 13.4, "PBE0-D3(BJ)": 12.8, "r²SCAN-D4": 15.1}, {"member": "Zn(C2H5)2 + Al(CH3)3 → Zn(C2H5)(CH3) + Al(C2H5)(CH3)2", "ωB97M-V": -3.6, "PW6B95-D3(BJ)": -2.8, "PBE0-D3(BJ)": -2.8, "r²SCAN-D4": -2.0}], "agreement": {"margin": 4.0, "all methods": {"on_each_member's_sign": {"agree": 1, "disagree": 0, "too_close_to_tell": 6}, "on_each_pair's_order": {"agree": 9, "disagree": 0, "too_close_to_tell": 12}}, "PW6B95-D3(BJ) against ωB97M-V": {"on_each_member's_sign": {"agree": 1, "disagree": 0, "too_close_to_tell": 6}, "on_each_pair's_order": {"agree": 9, "disagree": 0, "too_close_to_tell": 12}, "mean_difference": 0.1, "mean_absolute_difference_as_percent_of_the_mean_size": null, "mean_absolute_difference_in_changes_between_members_as_percent_of_their_mean_size": 7.5}, "PBE0-D3(BJ) against ωB97M-V": {"on_each_member's_sign": {"agree": 1, "disagree": 0, "too_close_to_tell": 6}, "on_each_pair's_order": {"agree": 9, "disagree": 0, "too_close_to_tell": 12}, "mean_difference": 0.0429, "mean_absolute_difference_as_percent_of_the_mean_size": null, "mean_absolute_difference_in_changes_between_members_as_percent_of_their_mean_size": 6.8}, "r²SCAN-D4 against ωB97M-V": {"on_each_member's_sign": {"agree": 1, "disagree": 0, "too_close_to_tell": 6}, "on_each_pair's_order": {"agree": 9, "disagree": 0, "too_close_to_tell": 12}, "mean_difference": 0.786, "mean_absolute_difference_as_percent_of_the_mean_size": null, "mean_absolute_difference_in_changes_between_members_as_percent_of_their_mean_size": 15.4}}}]}